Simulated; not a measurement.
{"series": "Covers on the 1.78 nm (111) film of Ir (fcc)", "what_changes": "the element on its upper face, at 7.8 atoms per nm²", "about": "These values are gathered from the members' own records, and the series may have further members that aren't given here. A pair of members is compared in the methods that have both. The methods disagree on it if two put it in opposite orders, each by more than any stated margin, and it's otherwise too close to tell if one is within that margin. Signs are counted likewise. A percentage is null where the mean size is within the margin. Agreement between methods doesn't show that they're right.", "quantities": [{"quantity": "the change in the ballistic conductance along [10-1], in % of the bare film's", "methods_and_checks": ["Plane-wave DFT in VASP, for perfect, free-standing cuts through the crystal, relaxed in r²SCAN, and scaled to each other method's lattice. The cover has one atom in every 2 repeats of the bare film, or 7.8 per nm². It's perfectly ordered, so it changes the bands but scatters nothing. Its atoms lie 2.7 Å apart, in rows that are 4.7 Å apart and run at 60° to [10-1] and 30° to [1-21]. PBEsol+SOC has spin–orbit coupling. Sizes are nominal. The ballistic conductance counts the open channels at 300 K, and isn't a resistivity. It hasn't been checked against measurements."], "members": [{"member": "F", "r²SCAN": -18.0, "PBEsol": -18.0, "RPBE": -18.0, "PBEsol+SOC": -19.0}, {"member": "H", "r²SCAN": -19.0, "PBEsol": -19.0, "RPBE": -18.0, "PBEsol+SOC": -21.0}, {"member": "N", "note": "In r²SCAN the cover is unstable to its molecules at this coverage.", "r²SCAN": -16.0, "PBEsol": -16.0, "RPBE": -15.0, "PBEsol+SOC": -20.0}, {"member": "O", "r²SCAN": -20.0, "PBEsol": -21.0, "RPBE": -20.0, "PBEsol+SOC": -23.0}], "agreement": {"margin": 3.0, "all methods": {"on_each_member's_sign": {"agree": 4, "disagree": 0}, "on_each_pair's_order": {"agree": 0, "disagree": 0, "too_close_to_tell": 6}}, "PBEsol against r²SCAN": {"on_each_member's_sign": {"agree": 4, "disagree": 0}, "on_each_pair's_order": {"agree": 1, "disagree": 0, "too_close_to_tell": 5}, "mean_difference": -0.25, "mean_absolute_difference_as_percent_of_the_mean_size": 1.4, "mean_absolute_difference_in_changes_between_members_as_percent_of_their_mean_size": null}, "RPBE against r²SCAN": {"on_each_member's_sign": {"agree": 4, "disagree": 0}, "on_each_pair's_order": {"agree": 1, "disagree": 0, "too_close_to_tell": 5}, "mean_difference": 0.5, "mean_absolute_difference_as_percent_of_the_mean_size": 2.7, "mean_absolute_difference_in_changes_between_members_as_percent_of_their_mean_size": null}, "PBEsol+SOC against r²SCAN": {"on_each_member's_sign": {"agree": 4, "disagree": 0}, "on_each_pair's_order": {"agree": 0, "disagree": 0, "too_close_to_tell": 6}, "mean_difference": -2.5, "mean_absolute_difference_as_percent_of_the_mean_size": 13.7, "mean_absolute_difference_in_changes_between_members_as_percent_of_their_mean_size": null}}}, {"quantity": "the change in the ballistic conductance along [1-21], in % of the bare film's", "methods_and_checks": ["Plane-wave DFT in VASP, for perfect, free-standing cuts through the crystal, relaxed in r²SCAN, and scaled to each other method's lattice. The cover has one atom in every 2 repeats of the bare film, or 7.8 per nm². It's perfectly ordered, so it changes the bands but scatters nothing. Its atoms lie 2.7 Å apart, in rows that are 4.7 Å apart and run at 60° to [10-1] and 30° to [1-21]. PBEsol+SOC has spin–orbit coupling. Sizes are nominal. The ballistic conductance counts the open channels at 300 K, and isn't a resistivity. It hasn't been checked against measurements."], "members": [{"member": "F", "r²SCAN": -12.0, "PBEsol": -12.0, "RPBE": -12.0, "PBEsol+SOC": -11.0}, {"member": "H", "r²SCAN": -13.0, "PBEsol": -13.0, "RPBE": -13.0, "PBEsol+SOC": -13.0}, {"member": "N", "note": "In r²SCAN the cover is unstable to its molecules at this coverage.", "r²SCAN": -13.0, "PBEsol": -12.0, "RPBE": -12.0, "PBEsol+SOC": -14.0}, {"member": "O", "r²SCAN": -15.0, "PBEsol": -14.0, "RPBE": -14.0, "PBEsol+SOC": -14.0}], "agreement": {"margin": 3.0, "all methods": {"on_each_member's_sign": {"agree": 4, "disagree": 0}, "on_each_pair's_order": {"agree": 0, "disagree": 0, "too_close_to_tell": 6}}, "PBEsol against r²SCAN": {"on_each_member's_sign": {"agree": 4, "disagree": 0}, "on_each_pair's_order": {"agree": 0, "disagree": 0, "too_close_to_tell": 6}, "mean_difference": 0.5, "mean_absolute_difference_as_percent_of_the_mean_size": 3.8, "mean_absolute_difference_in_changes_between_members_as_percent_of_their_mean_size": null}, "RPBE against r²SCAN": {"on_each_member's_sign": {"agree": 4, "disagree": 0}, "on_each_pair's_order": {"agree": 0, "disagree": 0, "too_close_to_tell": 6}, "mean_difference": 0.5, "mean_absolute_difference_as_percent_of_the_mean_size": 3.8, "mean_absolute_difference_in_changes_between_members_as_percent_of_their_mean_size": null}, "PBEsol+SOC against r²SCAN": {"on_each_member's_sign": {"agree": 4, "disagree": 0}, "on_each_pair's_order": {"agree": 0, "disagree": 0, "too_close_to_tell": 6}, "mean_difference": 0.25, "mean_absolute_difference_as_percent_of_the_mean_size": 5.7, "mean_absolute_difference_in_changes_between_members_as_percent_of_their_mean_size": null}}}]}